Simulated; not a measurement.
{"formula": "BaAu3Sn", "space_group": "I4mm", "property": "Bader charges", "method": {"name": "r²SCAN, with Bader's analysis of the density", "program": "our DFT code", "known_error": "In our tests on over 100 crystals, our DFT code's and VASP's mean charges of an element differed by 0.01 e in the median, and by about 0.3 e at most, in perchlorates, where our DFT code's match a calculation with all the electrons."}, "notes": ["Sites are numbered by element in the order of the structure's list, and are given only where an element's atoms differ by 0.05 e or more.", "A Bader charge is not an oxidation state: in a salt it's usually smaller, and in an alloy it also counts how the atoms share the space.", "Our own script averages the atoms' charges, and gives any maximum of the density on a bond between two like atoms of a non-metal or metalloid to those atoms.", "Electrons between the atoms, as in an electride, count as an atom's unless the density has a maximum there.", "The values leave out spin–orbit coupling."], "structure": {"cell": {"a": 5.021, "c": 10.157}, "sites": [["Ba", "2a", 0, 0, 0], ["Au", "2a", 0, 0, 0.3735], ["Au", "4b", 0, 0.5, 0.2446], ["Sn", "2a", 0, 0, 0.638]], "relaxed_in": "r²SCAN", "starting_structure": "a guess, made by putting other elements into another crystal's structure, and relaxing or resizing it with learned potentials"}, "values": {"mean_charges_e": {"Ba": 1.4, "Au": -0.62, "Sn": 0.46}, "charges_of_unlike_sites_e": {"Au1": -0.57, "Au2": -0.65}, "mean_basin_volumes_Å3": {"Ba": 26.6, "Au": 26.4, "Sn": 22.4}}, "ground_state": {"method": "r²SCAN", "program": "our DFT code", "energy_above_hull_meV_per_atom": 15, "magnetic_order": "none"}, "run_times": {"this_property": ["Our DFT code, r²SCAN single point with Bader charges (5 atoms, 800 k-points): 24 s on 4 vCPUs (AMD EPYC)."]}}